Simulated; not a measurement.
{"formula": "Ra2PdO4", "space_group": "I4/mmm", "property": "Bader charges", "method": {"name": "r²SCAN, with Bader's analysis of the density", "program": "our DFT code", "known_error": "In our tests on over 100 crystals, our DFT code's and VASP's mean charges of an element differed by 0.01 e in the median, and by about 0.3 e at most, in perchlorates, where our DFT code's match a calculation with all the electrons."}, "notes": ["Sites are numbered by element in the order of the structure's list, and are given only where an element's atoms differ by 0.05 e or more.", "A Bader charge is not an oxidation state: in a salt it's usually smaller, and in an alloy it also counts how the atoms share the space.", "Our own script averages the atoms' charges, and gives any maximum of the density on a bond between two like atoms of a non-metal or metalloid to those atoms.", "Electrons between the atoms, as in an electride, count as an atom's unless the density has a maximum there.", "The values leave out spin–orbit coupling.", "The remaining notes are on the crystal's structure and ground state.", "Nearly all the compounds of Ra from which the hull is built are copies of like elements' compounds, so a missing competing phase is likelier than usual."], "values": {"mean_charges_e": {"Ra": 1.6, "Pd": 1.38, "O": -1.14}, "charges_of_unlike_sites_e": {"O1": -1.09, "O2": -1.2}, "mean_basin_volumes_Å3": {"Ra": 26.3, "Pd": 11.1, "O": 13.2}}, "structure": {"cell": {"a": 4.139, "c": 13.577}, "sites": [["Ra", "4e", 0, 0, 0.358], ["Pd", "2a", 0, 0, 0], ["O", "4c", 0, 0.5, 0], ["O", "4e", 0, 0, 0.1494]], "relaxed_in": "r²SCAN", "starting_structure": "a guess, made by putting other elements into another crystal's structure, with its cell estimated from like compounds, by learned potentials and a fit to DFT's volumes"}, "ground_state": {"method": "r²SCAN", "program": "our DFT code", "energy_above_hull_meV_per_atom": 30, "magnetic_order": "none"}, "run_times": {"this_property": ["Our DFT code, r²SCAN single point with Bader charges (7 atoms, 800 k-points): 32 s on 4 vCPUs (AMD EPYC)."]}}